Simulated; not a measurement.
{"material": "I4/mcm RbN₃(112) on I4/mmm Sm₂O₂Te(103)", "family": "junctions of semiconductors and insulators", "design": {"substrate": "Sm2O2Te", "film": "RbN3", "fit": 1}, "method": "One abrupt interface between two stoichiometric slabs in vacuum, at 0 K, with the film strained to the substrate. Indices are on the axes of each space group's standard setting. Each crystal was relaxed beforehand in r²SCAN+rVV10 in VASP. The learned potential PET-MAD ranked its faces and endings, and with D3 chose the arrangement, and but for magnetic metals and some other magnets set the film's thinning and inner displacements and each slab's far face, which DFT holds as they are. r²SCAN+rVV10 in our DFT code (PAW, 480 eV, dipole correction) relaxed up to 6 Å on each side of the interface, and the same atoms of each slab alone, for up to three pairs of endings. The values are those of the pair with the highest work of separation less the cost of its two cuts, which is the potential's less what the bare slabs gain in DFT. Band edges are those of the unstrained bulk crystals in HSE06, plus any spin–orbit shift from r²SCAN in VASP, lined up by the atoms' potentials in each slab's middle, and followed to the interface along any field there.", "check_against_measurements": {"summary": "The valence offsets were compared with published measurements on 103 pairs, whatever face was measured, and the conduction offsets on 40, many of them derived from measured gaps. They were 0.91 and 0.93 eV off (root mean square). Half of the valence offsets were within 0.38 eV, but 19 missed by over 1 eV, and the worst by 3.9 eV. Sorted afterwards, those with a face that is said to be made neutral by a partly filled plane, or with a warning of a field, did no better than predicting no change, and those with a gap of over 6 eV were about 1.2 eV off. The work and the dipole are unchecked. About a fifth of the library was added after this comparison: most of its magnets, ordered alloys and semimetals, every crystal of over 24 atoms, and those with Pr, Nd or a noble gas.", "properties": {"valence offset": {"bar": "missed, with a mean error in a change of 0.92 eV, against a bar of 0.35 and 1.76 for predicting no change", "least_change_taken_as_resolved": "0.95 eV"}, "conduction offset": {"bar": "missed, with a mean error in a change of 0.70 eV, against a bar of 0.35 and 1.42 for predicting no change", "least_change_taken_as_resolved": "0.95 eV"}}}, "known_limit": "Where our DFT code holds a lanthanide's 4f shell in the core, it uses pslibrary's PAW files with an added f projector. That projector was set by agreement with VASP, so a repeat in VASP isn't wholly independent.", "warnings": ["The 4f electrons of Sm are held in the core, as for a trivalent atom, by pslibrary's PAW files with an added f projector that was set by agreement with VASP.", "Nothing tests how far the two crystals would react in time, or whether this interface could be grown. Other faces, endings or oxygen contents can give very different values."], "caution": "Some of these results are doubtful; see the notes after them.", "substrate": {"formula": "Sm2O2Te", "space_group": "I4/mmm", "lattice_lengths_A": [3.991, 3.991, 12.676], "face": "(103)", "cells_in_the_ending": 1, "outer_planes_before_relaxing": "O, Sm₂Te at 0.7 Å, O at 1.5 Å, O at 2.9 Å", "on_the_relaxed_bare_face": "each element's outermost atom lies at a depth of 0.0 Å for O, 0.7 Å for Te and 0.7 Å for Sm", "hse06_gap_eV": 2.03, "r2scan_rvv10_gap_without_spin_orbit_coupling_eV": 1.81, "spin_orbit_coupling_included": true, "bare_ionisation_energy_eV": 4.51, "bare_electron_affinity_eV": 2.49}, "film": {"formula": "RbN3", "space_group": "I4/mcm", "lattice_lengths_A": [6.255, 6.255, 7.357], "face": "(112)", "cells_in_the_ending": 1, "outer_planes_before_relaxing": "N, Rb₂N₄ at 0.8 Å, N at 1.5 Å, N at 2.8 Å", "on_the_relaxed_bare_face": "each element's outermost atom lies at a depth of 0.0 Å for N and 0.9 Å for Rb", "note": "The lattice lengths are the unstrained crystal's, and the bare levels the strained film's.", "hse06_gap_eV": 5.56, "r2scan_rvv10_gap_without_spin_orbit_coupling_eV": 4.67, "spin_orbit_coupling_included": true, "bare_ionisation_energy_eV": 5.58, "bare_electron_affinity_eV": 0.02}, "fit": "2 cells of RbN₃(112) on 3 of Sm₂O₂Te(103), with [1-31] along [3-3-1], in 104.4 Å² and 217 atoms; the film is strained by +4.1% and −1.4% in the plane and −0.7% along its normal", "values": {"valence_offset_eV": -2.88, "conduction_offset_eV": 0.66, "work_of_separation_J_per_m2": 0.6, "shortest_distance_across_A": 2.57, "interface_dipole_eV": -1.81, "alignment": "straddling (type I), with the lower conduction edge in Sm₂O₂Te and the higher valence edge in Sm₂O₂Te"}, "standard_errors": {}, "definitions": {"valence_offset_eV": "The film's valence edge less the substrate's.", "conduction_offset_eV": "The film's conduction edge less the substrate's.", "work_of_separation_J_per_m2": "The energy to part the interface into two relaxed slabs, with the film still strained.", "shortest_distance_across_A": "The shortest distance between an atom of the substrate and one of the film.", "interface_dipole_eV": "How far joining raises the film's levels against the substrate's, from where a common vacuum level puts them."}, "search": ["the learned potential PET-MAD, with D3's dispersion, relaxed 32 placings, and has a work of separation of 0.74 J/m² for this one", "Sm₂O₂Te ends, before relaxing and in one cell of its face, in O, Sm₂Te at 0.7 Å, O at 1.5 Å, O at 2.9 Å", "RbN₃ ends, before relaxing and in one cell of its face, in N, Rb₂N₄ at 0.8 Å, N at 1.5 Å, N at 2.8 Å", "the potential has no spin, and was given Y in place of Sm"], "other_endings": [], "bonding": "shortest distance across 2.57 Å (N–Sm, the film's atom first); contacts within 1.17 times their covalent radii and 0.7 Å of both atoms' shortest: N–Sm 4.8 per nm² at 2.57–2.84 Å, Rb–O 1.9 per nm² at 2.74–2.82 Å, Rb–Te 2.9 per nm² at 3.42–4.15 Å", "structure": {"cell_A": [[-5.987, -8.719, 0.0], [5.987, -8.719, 0.0], [0.0, 0.0, 51.84]], "symbols": "O Sm Te Sm O O Sm Te Sm O O Sm Te Sm O O Sm Te Sm O O Sm Te Sm O O Sm Te Sm O O Sm Te Sm O O Sm Te Sm O O Sm Te Sm O O Sm Te Sm O O Sm Te Sm O O Sm Te Sm O O Sm Te Sm O O Sm Te Sm O O Sm Te Sm O O Sm Te Sm O O Sm Te Sm O O Sm Te Sm O O Sm Te Sm O O Sm Te Sm O O Sm Te Sm O N Rb Rb N N N N N N Rb Rb N N N N N N Rb Rb N N N N N N Rb Rb N N N N N N Rb Rb N N N N N N Rb Rb N N N N N N Rb Rb N N N N N N Rb Rb N N N N N N Rb Rb N N N N N N Rb Rb N N N N N N Rb Rb N N N N N N Rb Rb N N N N N N Rb Rb N N N N N N Rb Rb N N N N N", "substrate_atoms": 105, "positions_from_the_learned_potential_A": [[0.0, -4.77, 6.82], [-0.0, -6.89, 7.54], [-0.01, -0.92, 7.42], [-2.0, -4.02, 7.51], [-2.0, -6.1, 8.18], [-0.0, -7.37, 9.65], [3.99, -9.56, 10.17], [0.01, -3.72, 10.21], [-2.0, -6.65, 10.37], [-0.0, -0.05, 10.96], [3.99, -10.15, 12.31], [-2.0, -3.63, 12.98], [0.0, -6.47, 13.04], [-0.0, -0.6, 13.09], [0.0, -2.8, 13.76], [-2.0, -4.17, 15.22], [-2.0, -6.37, 15.89], [3.99, -9.21, 15.94], [-0.0, -3.34, 16.0], [0.0, -5.54, 16.67], [-2.0, -6.91, 18.12], [0.0, -0.39, 18.79], [-2.0, -3.24, 18.84], [-0.0, -6.08, 18.9], [0.0, -8.28, 19.57], [0.0, -0.95, 20.92], [-0.01, -3.08, 21.6], [-1.95, -5.94, 21.58], [3.99, -8.88, 21.71], [4.0, -11.03, 22.27], [-0.03, -3.63, 23.79], [-0.04, -5.77, 24.49], [-2.09, -8.68, 24.35], [3.96, -11.58, 24.44], [-2.09, -5.02, 25.01], [-1.99, -13.49, 6.82], [3.99, -6.89, 7.54], [-2.01, -9.64, 7.42], [1.99, -4.02, 7.51], [2.0, -6.1, 8.18], [3.99, -7.37, 9.65], [-3.99, -9.56, 10.17], [-1.99, -12.44, 10.21], [1.99, -6.65, 10.37], [-2.0, -8.77, 10.96], [-3.99, -10.15, 12.31], [2.0, -3.63, 12.98], [3.99, -6.47, 13.04], [-2.0, -9.32, 13.09], [-2.0, -11.52, 13.76], [2.0, -4.17, 15.22], [2.0, -6.37, 15.89], [-3.99, -9.21, 15.94], [-2.0, -12.06, 16.0], [-2.0, -14.26, 16.67], [2.0, -6.91, 18.12], [-2.0, -9.11, 18.79], [2.0, -3.24, 18.84], [3.99, -6.08, 18.9], [3.99, -8.28, 19.57], [-2.0, -9.68, 20.91], [-2.0, -11.81, 21.59], [2.03, -5.94, 21.66], [-4.0, -8.91, 21.7], [-3.99, -11.08, 22.29], [-1.95, -12.34, 23.82], [-1.94, -14.43, 24.58], [1.92, -8.77, 24.39], [-3.99, -11.6, 24.43], [1.98, -4.98, 25.11], [2.0, -13.49, 6.82], [-3.99, -6.89, 7.54], [1.98, -9.64, 7.42], [-0.0, -12.74, 7.51], [0.0, -14.82, 8.18], [-3.99, -7.37, 9.65], [-0.0, -9.56, 10.17], [2.0, -12.44, 10.21], [-0.0, -15.36, 10.37], [2.0, -8.77, 10.96], [0.0, -10.15, 12.31], [0.0, -12.34, 12.98], [-3.99, -6.47, 13.04], [2.0, -9.32, 13.09], [2.0, -11.52, 13.76], [0.0, -12.89, 15.22], [0.0, -15.08, 15.89], [0.0, -9.21, 15.94], [2.0, -12.06, 16.0], [2.0, -14.26, 16.67], [0.0, -15.63, 18.12], [2.0, -9.11, 18.79], [0.0, -11.96, 18.84], [-3.99, -6.08, 18.9], [-3.99, -8.28, 19.57], [2.0, -9.64, 20.92], [2.01, -11.76, 21.51], [0.01, -14.71, 21.64], [-0.02, -8.88, 21.7], [-0.01, -11.05, 22.25], [2.02, -12.31, 23.65], [-3.94, -5.74, 24.15], [-0.07, -0.11, 24.48], [0.06, -11.57, 24.39], [0.18, -13.7, 25.04], [2.44, -11.32, 45.02], [-1.67, -9.16, 44.75], [-1.67, -4.75, 44.74], [1.36, -2.6, 44.58], [1.34, -6.96, 44.73], [1.34, -8.14, 44.75], [1.33, -5.78, 44.72], [0.27, -2.6, 44.12], [-1.24, -6.96, 42.71], [0.85, -4.76, 41.93], [0.86, -9.15, 41.94], [-2.15, -6.96, 41.97], [3.86, -11.31, 41.92], [-2.13, -3.77, 41.92], [3.86, -10.13, 41.92], [-3.06, -6.96, 41.23], [1.28, -2.59, 39.82], [-2.65, -9.13, 39.09], [-2.64, -4.77, 39.1], [0.35, -2.59, 39.1], [0.35, -6.95, 39.09], [0.35, -8.12, 39.11], [0.36, -5.78, 39.08], [-0.58, -2.59, 38.37], [-2.26, -6.95, 37.01], [-0.2, -4.77, 36.28], [-0.19, -9.13, 36.29], [-3.19, -6.95, 36.29], [2.8, -11.31, 36.28], [2.8, -12.48, 36.3], [2.8, -10.14, 36.27], [1.87, -6.95, 35.56], [0.19, -2.59, 34.2], [2.25, -9.13, 33.47], [2.26, -4.77, 33.48], [-0.74, -2.59, 33.48], [-0.74, -6.95, 33.47], [-0.74, -8.12, 33.49], [-0.73, -5.78, 33.46], [-1.67, -2.59, 32.75], [-3.39, -6.9, 31.35], [-1.24, -4.8, 30.64], [-1.3, -8.95, 30.69], [1.78, -6.96, 30.66], [-4.14, -11.27, 30.58], [1.83, -3.72, 30.66], [-4.13, -10.09, 30.49], [0.81, -6.96, 29.99], [-0.67, -2.74, 28.41], [1.41, -9.06, 27.79], [1.69, -4.87, 27.94], [-1.55, -2.65, 27.65], [-1.26, -6.77, 27.39], [-2.21, -6.99, 28.04], [-0.28, -6.57, 26.78], [3.53, -11.28, 26.89], [-3.55, -11.32, 45.02], [4.32, -9.16, 44.75], [-1.67, -13.47, 44.74], [1.36, -11.32, 44.58], [-4.65, -6.96, 44.73], [-4.65, -8.14, 44.75], [1.33, -14.5, 44.72], [0.27, -11.32, 44.12], [4.75, -6.96, 42.71], [0.85, -13.48, 41.93], [-5.13, -9.15, 41.94], [3.83, -6.96, 41.97], [-2.13, -11.31, 41.92], [-2.13, -12.49, 41.92], [-2.13, -10.13, 41.92], [2.92, -6.96, 41.23], [1.28, -11.31, 39.82], [3.34, -9.13, 39.09], [-2.64, -13.49, 39.1], [0.35, -11.31, 39.1], [0.35, -15.67, 39.09], [0.35, -16.84, 39.11], [0.36, -14.5, 39.08], [-0.58, -11.31, 38.37], [3.73, -6.95, 37.01], [-0.2, -13.49, 36.28], [-0.19, -0.41, 36.29], [2.8, -6.95, 36.29], [-3.19, -11.31, 36.28], [-3.19, -12.48, 36.3], [-3.18, -10.14, 36.27], [-4.12, -6.95, 35.56], [0.19, -11.31, 34.2], [-3.74, -9.13, 33.47], [2.26, -13.49, 33.48], [-0.74, -11.31, 33.48], [-0.74, -15.67, 33.47], [5.24, -8.12, 33.49], [-0.73, -14.5, 33.46], [-1.67, -11.31, 32.75], [2.75, -6.96, 31.31], [-1.21, -13.55, 30.75], [4.82, -9.2, 30.7], [-4.3, -6.89, 30.61], [1.65, -11.32, 30.54], [1.69, -12.49, 30.48], [1.6, -10.14, 30.6], [0.77, -15.6, 29.87], [-0.61, -11.15, 26.9], [-4.59, -8.91, 27.72], [1.41, -13.56, 27.68], [-1.78, -11.19, 26.87], [4.23, -7.22, 27.5], [4.23, -8.24, 28.06], [4.21, -6.17, 26.96], [-2.95, -11.24, 26.82]], "relaxed_positions_A": [[0.0, -4.77, 6.82], [-0.0, -6.89, 7.54], [-0.01, -0.92, 7.42], [-2.0, -4.02, 7.51], [-2.0, -6.1, 8.18], [-0.0, -7.37, 9.65], [3.99, -9.56, 10.17], [0.01, -3.72, 10.21], [-2.0, -6.65, 10.37], [-0.0, -0.05, 10.96], [3.99, -10.15, 12.31], [-2.0, -3.63, 12.98], [0.0, -6.47, 13.04], [0.0, -0.6, 13.09], [0.0, -2.8, 13.76], [-2.0, -4.17, 15.22], [-2.0, -6.37, 15.89], [3.99, -9.21, 15.94], [0.0, -3.34, 16.0], [0.0, -5.54, 16.67], [-2.0, -6.91, 18.12], [0.0, -0.39, 18.79], [-2.0, -3.24, 18.84], [0.0, -6.08, 18.9], [0.0, -8.28, 19.57], [0.0, -0.95, 21.01], [-0.01, -3.14, 21.68], [-1.98, -5.97, 21.72], [3.99, -8.82, 21.82], [3.99, -11.03, 22.42], [-0.02, -3.66, 23.96], [-0.05, -5.85, 24.66], [-2.03, -8.73, 24.61], [3.96, -11.54, 24.65], [-2.1, -5.03, 25.31], [-1.99, -13.49, 6.82], [3.99, -6.89, 7.54], [-2.01, -9.64, 7.42], [1.99, -4.02, 7.51], [2.0, -6.1, 8.18], [3.99, -7.37, 9.65], [-3.99, -9.56, 10.17], [-1.99, -12.44, 10.21], [1.99, -6.65, 10.37], [-2.0, -8.77, 10.96], [-3.99, -10.15, 12.31], [2.0, -3.63, 12.98], [3.99, -6.47, 13.04], [-2.0, -9.32, 13.09], [-2.0, -11.52, 13.76], [2.0, -4.17, 15.22], [2.0, -6.37, 15.89], [-3.99, -9.21, 15.94], [-2.0, -12.06, 16.0], [-2.0, -14.26, 16.67], [2.0, -6.91, 18.12], [-2.0, -9.11, 18.79], [2.0, -3.24, 18.84], [3.99, -6.08, 18.9], [3.99, -8.28, 19.57], [-2.0, -9.68, 21.0], [-2.0, -11.87, 21.66], [1.99, -5.96, 21.78], [-3.99, -8.86, 21.8], [-3.99, -11.07, 22.44], [-1.97, -12.4, 23.97], [-1.95, -14.52, 24.79], [1.99, -8.72, 24.55], [-3.98, -11.56, 24.64], [1.96, -5.01, 25.41], [2.0, -13.49, 6.82], [-3.99, -6.89, 7.54], [1.98, -9.64, 7.42], [-0.0, -12.74, 7.51], [0.0, -14.82, 8.18], [-3.99, -7.37, 9.65], [-0.0, -9.56, 10.17], [2.0, -12.44, 10.21], [-0.0, -15.36, 10.37], [2.0, -8.77, 10.96], [0.0, -10.15, 12.31], [0.0, -12.34, 12.98], [-3.99, -6.47, 13.04], [2.0, -9.32, 13.09], [2.0, -11.52, 13.76], [0.0, -12.89, 15.22], [0.0, -15.08, 15.89], [0.0, -9.21, 15.94], [2.0, -12.06, 16.0], [2.0, -14.26, 16.67], [0.0, -15.63, 18.12], [2.0, -9.11, 18.79], [0.0, -11.96, 18.84], [-3.99, -6.08, 18.9], [-3.99, -8.28, 19.57], [1.99, -9.64, 21.0], [2.0, -11.82, 21.6], [-0.01, -14.71, 21.75], [-0.01, -8.82, 21.81], [-0.01, -11.05, 22.41], [2.0, -12.35, 23.83], [-3.96, -5.83, 24.36], [-0.01, -0.05, 24.67], [0.03, -11.53, 24.61], [0.15, -13.72, 25.33], [2.47, -11.39, 45.04], [-1.64, -9.23, 44.76], [-1.64, -4.82, 44.75], [1.39, -2.67, 44.59], [1.37, -7.02, 44.74], [1.38, -8.2, 44.76], [1.37, -5.85, 44.73], [0.3, -2.67, 44.13], [-1.2, -7.02, 42.72], [0.89, -4.83, 41.94], [0.89, -9.22, 41.95], [-2.12, -7.02, 41.98], [3.9, -11.37, 41.94], [-2.09, -3.83, 41.94], [3.9, -10.2, 41.93], [-3.03, -7.02, 41.24], [1.32, -2.66, 39.83], [-2.61, -9.2, 39.1], [-2.61, -4.84, 39.11], [0.38, -2.66, 39.11], [0.39, -7.02, 39.11], [0.38, -8.19, 39.12], [0.39, -5.85, 39.09], [-0.55, -2.66, 38.38], [-2.22, -7.02, 37.02], [-0.16, -4.84, 36.29], [-0.16, -9.2, 36.3], [-3.15, -7.02, 36.3], [2.83, -11.38, 36.3], [2.83, -12.54, 36.31], [2.84, -10.21, 36.28], [1.9, -7.02, 35.57], [0.23, -2.66, 34.21], [2.28, -9.2, 33.48], [2.29, -4.84, 33.49], [-0.71, -2.66, 33.49], [-0.71, -7.02, 33.49], [-0.71, -8.19, 33.5], [-0.7, -5.85, 33.47], [-1.64, -2.66, 32.76], [-3.33, -6.99, 31.51], [-1.27, -4.88, 30.63], [-1.29, -9.04, 30.63], [1.81, -7.01, 30.81], [-4.16, -11.31, 30.74], [1.78, -3.76, 30.83], [-4.12, -10.13, 30.65], [0.8, -7.0, 30.21], [-0.62, -2.75, 28.57], [1.46, -9.01, 27.91], [1.64, -4.87, 28.12], [-1.59, -2.67, 27.91], [-1.28, -6.77, 27.72], [-2.24, -6.91, 28.38], [-0.3, -6.64, 27.09], [3.42, -11.29, 27.26], [-3.52, -11.39, 45.04], [4.35, -9.23, 44.76], [-1.64, -13.54, 44.75], [1.39, -11.39, 44.59], [-4.62, -7.02, 44.74], [-4.61, -8.2, 44.76], [1.37, -14.57, 44.73], [0.3, -11.38, 44.13], [4.78, -7.02, 42.72], [0.89, -13.55, 41.94], [-5.1, -9.22, 41.95], [3.87, -7.02, 41.98], [-2.09, -11.37, 41.94], [-2.09, -12.55, 41.94], [-2.09, -10.2, 41.93], [2.96, -7.02, 41.24], [1.32, -11.38, 39.83], [3.38, -9.2, 39.1], [-2.61, -13.56, 39.11], [0.38, -11.38, 39.11], [0.39, -15.74, 39.11], [0.38, -16.9, 39.12], [0.39, -14.57, 39.09], [-0.55, -11.38, 38.38], [3.77, -7.02, 37.02], [-0.16, -13.56, 36.29], [-0.16, -0.48, 36.3], [2.83, -7.02, 36.3], [-3.15, -11.38, 36.3], [-3.16, -12.54, 36.31], [-3.15, -10.21, 36.28], [-4.09, -7.02, 35.57], [0.23, -11.38, 34.21], [-3.7, -9.2, 33.48], [2.29, -13.56, 33.49], [-0.71, -11.38, 33.49], [-0.71, -15.74, 33.49], [5.28, -8.19, 33.5], [-0.7, -14.57, 33.47], [-1.64, -11.38, 32.76], [2.83, -7.01, 31.4], [-1.22, -13.57, 30.63], [4.88, -9.29, 30.77], [-4.27, -6.96, 30.8], [1.66, -11.35, 30.68], [1.71, -12.53, 30.65], [1.61, -10.18, 30.72], [0.77, -15.65, 30.1], [-0.54, -11.21, 27.37], [-4.57, -8.91, 27.88], [1.45, -13.6, 27.83], [-1.72, -11.25, 27.29], [4.28, -7.14, 27.85], [4.3, -8.22, 28.27], [4.25, -6.03, 27.42], [-2.89, -11.27, 27.18]], "largest_force_eV_per_A": 0.182}, "notes_on_the_results": {"warnings": ["The joined cell has rearranged, moving an atom of N in RbN₃ by 1.9 Å, and another search could end elsewhere.", "Alone, the slab of RbN₃ has rearranged, moving an atom of N by 1.7 Å, much as in the joined cell. Its bare levels are that slab's, and the work is measured against it."]}, "run_times": ["structure search with the learned potential PET-MAD and D3 (217 atoms): 573 s on 16 vCPUs (Intel Xeon).", "r²SCAN+rVV10 potentials and edges of a bulk crystal in our DFT code, 2 runs (5 to 8 atoms): 7 to 14 s each on 16 vCPUs (AMD EPYC, Intel Xeon).", "HSE06 band edges of a bulk crystal in our DFT code (5 atoms): 119 s on 16 vCPUs (AMD EPYC).", "HSE06 band edges of a bulk crystal in our DFT code (8 atoms): 7 s on 16 vCPUs (AMD EPYC).", "r²SCAN+rVV10 relaxation of a slab in our DFT code (217 atoms): 3,200 s on 16 vCPUs (Intel Xeon).", "r²SCAN+rVV10 single point of a slab in our DFT code, 3 runs (105 to 217 atoms): 56 to 219 s each on 16 vCPUs (AMD EPYC, Intel Xeon).", "r²SCAN+rVV10 relaxation of a slab in our DFT code, 2 runs (105 to 112 atoms): 126 to 150 s each on 16 vCPUs (AMD EPYC, Intel Xeon)."]}